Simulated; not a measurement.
{"reaction": "PtCl2(CO)2 + Ga(CH3)3 → Pt(CH3)Cl(CO)2 + Ga(CH3)2Cl", "what": "Exchange of ligands in the gas: Cl on Pt changes places with CH3 on the Ga of Ga(CH3)3.", "about": "One reaction of two uncharged molecules in the gas. The first is a precursor for atomic layer or chemical vapour deposition, a fragment of one or the product of its earlier exchanges, and the other a co-reactant, etchant, by-product or radical that it may meet. Such reactions run where doses overlap, and are only analogues of those on a surface. The reaction was listed by rule, so the same pair may react faster in another way, and its molecules may never have been made. Each is taken as a monomer, though some, such as BH3 and many of Al's, dimerise. Formulas show which atoms are joined, and no multiple bonds.", "method": {"program": "PySCF 2.15.1, in Gaussian basis sets with density fitting. Elements beyond Kr have scalar-relativistic core potentials, and lighter ones no relativity.", "search": "The learned potential OrbMol-v2 searched each molecule's shapes, conformers and spins. It sought the path from random guesses with the bonds half made, and by drawing the free molecules together, and followed each saddle down on both sides. Isomers of one complex are taken to interconvert freely.", "structures": "The lowest few forms of each molecule and the lowest path's saddles were relaxed in ωB97X-D3(BJ), in def2-TZVP with def2-SVP on C and H. So were that path's intermediates, and the reactants' complex and the deepest one where the potential binds them by over 34 kJ/mol, in one whole spin. That functional also gave the harmonic vibrations (by finite differences), the dipoles, the Mayer bond orders and the Hirshfeld charges, whose free atoms are spherical, spin-restricted Hartree–Fock ones.", "energies": "Single points on those structures in def2-TZVPD, with no counterpoise correction. ωB97M-V is the main method, and each molecule has the spin that is lowest in it. Open shells are unrestricted, and so is a singlet saddle, pair's complex or molecule with a partly filled d shell, where ωB97X-D3(BJ) finds that lower. Those states were tested for stability only in that functional, from which the others start. The d⁰ molecules of Cr, Ru and Os were tested too, unless a doubt says otherwise, but are taken as open shells only where all four functionals prefer that by 8 kJ/mol or more, since exact exchange favours it. Other singlet molecules are restricted and untested. r²SCAN has no exact exchange, and usually puts barriers too low. Spin–orbit coupling is left out, but for the levels of free O, OH and halogen atoms, which are from separate first-order PBE0 runs in our DFT code.", "CCSD(T)": "On restricted Hartree–Fock orbitals with a frozen core, in def2-TZVPP, plus MP2's change on going to def2-QZVPP. It isn't extrapolated to a complete basis. Transition metals' outer s and p shells, and the d shells of Ga to Br and In to I, are correlated in these valence bases with no counterpoise correction, which overbinds their saddles and complexes (by up to 26 kJ/mol, or 39%, in a few tests in MP2).", "thermal_terms": "Ideal gases at 1 bar, of rigid rotors with unscaled harmonic vibrations, each in one conformer. The entropy of modes under about 100 cm⁻¹ is damped by Grimme's formula. All the methods share these terms.", "rates": "Transition-state theory from the free reactants over each saddle, with Eckart's tunnelling. That is in series with their meeting, as hard spheres 5 Å across, and with the products' parting, by detailed balance with such a meeting (or for a single product, with its falling apart at kT/h). They're forward rates, in the limit of high pressure, with any complex in a steady state. An error of 10 kJ/mol changes one eightfold at 300 °C. The shared entropies' error can be tenfold too, and isn't in the spread."}, "known_errors": ["Against measurements on small molecules, ωB97M-V missed three of our five marks. Its reaction enthalpies are off by 7 kJ/mol on average (8%) in 27 cases with no transition metal, which passed, and by 20 (24%) in 14 with one, which missed. Its 16 rates of abstraction are off threefold on average, which passed. Its 12 other rates are off twentyfold, and their changes between like cases by 106%, which missed. The worst are its only two of transition metals: Ti(NMe2)4 with NH3 is ten million times too slow, for no known reason, and Fe(CO)4 with H2, which changes spin, 20,000 times too fast. Its 20 activation energies are off by 7 kJ/mol (42%), which missed. In that order CCSD(T), which lacks that Ti case, is off by 6%, 16%, elevenfold, eightfold and 21%. Four more cases have no calculated rate. Nearly all the rates are of silanes and germanes, and none is of Mo, W, Ru, Rh or Ir, nor of an exchange between centres, a silylation, an addition to an oxo or a transfer of O.", "In 47 random cases with a rate, most of them small, a separate search from other random starts gave one over ten times higher in 1 (2%), by 300,000 times, and over ten times lower in 2.", "DFT refines only the potential's lowest saddle for a stage, unless that fails. "], "molecules": {"PtCl2(CO)2": {"spin": "singlet", "reacting_bonds": ["Pt–Cl 2.28 Å, order 0.81"], "charges_e": ["Pt +0.33"], "dipole_D": 5.68, "symmetry_number": 2}, "Ga(CH3)3": {"spin": "singlet", "reacting_bonds": ["Ga–C 1.97 Å, order 1.03"], "charges_e": ["Ga +0.52"], "dipole_D": 0.0, "symmetry_number": 6}, "Pt(CH3)Cl(CO)2": {"spin": "singlet", "reacting_bonds": ["Pt–C 2.07 Å, order 0.87"], "charges_e": ["Pt +0.30"], "dipole_D": 3.94, "symmetry_number": 1}, "Ga(CH3)2Cl": {"spin": "singlet", "reacting_bonds": ["Ga–Cl 2.17 Å, order 1.04"], "charges_e": ["Ga +0.53"], "dipole_D": 2.94, "symmetry_number": 2}}, "reaction_enthalpy_at_298_K_kJ_mol": {"ωB97M-V": -87.6, "PW6B95-D3(BJ)": -86.4, "PBE0-D3(BJ)": -85.5, "r²SCAN-D4": -85.0, "CCSD(T)": -88.4, "range": "3.4 kJ/mol, 4% of their mean size", "signs": "agree"}, "of_which_zero_point_kJ_mol": 4.4, "reaction_entropy_at_298_K_J_mol_K": 9.3, "ωB97M-V_reaction_free_energy_at_1_bar_kJ_mol": {"100 °C": -91.2, "200 °C": -92.2, "300 °C": -93.2, "400 °C": -94.2}, "paths": [{"whole_spin": "singlet", "tries": 128, "path": "The lowest found. A lower one may exist.", "stages": [{"saddle_between": "the reactants' complex and the products' complex, by descents in DFT", "imaginary_mode_cm-1": "158i", "enthalpy_over_the_free_reactants_at_298_K_kJ_mol": {"ωB97M-V": 29.4, "PBE0-D3(BJ)": 27.9, "r²SCAN-D4": 24.0, "range": "5.4 kJ/mol, 20% of their mean size", "signs": "agree"}, "of_which_zero_point_kJ_mol": 5.6, "entropy_at_298_K_J_mol_K": -187.3, "parting": ["Pt–Cl 2.47 Å, order 0.49", "Ga–C 2.14 Å, order 0.67"], "forming": ["Pt–C 2.49 Å, order 0.27", "Ga–Cl 2.41 Å, order 0.41"], "charge_on_the_first_reactants_atoms_e": 0.16, "structure_Å": "Pt 0.00 0.00 0.00; C -0.78 -1.64 -0.59; O -1.25 -2.61 -0.91; C 0.34 0.71 -1.72; O 0.56 1.16 -2.73; Cl 0.84 2.00 0.75; Cl -1.63 -0.10 1.85; Ga 0.37 -1.19 2.63; C 1.86 -1.24 1.10; H 1.90 -2.07 0.38; H 2.41 -1.63 1.99; H 2.49 -0.41 0.76; C 0.98 0.03 4.04; H 1.19 1.02 3.62; H 0.21 0.14 4.82; H 1.90 -0.34 4.52; C -0.25 -3.05 2.80; H 0.56 -3.71 3.14; H -1.07 -3.13 3.52; H -0.62 -3.45 1.84"}], "lowest_complexes_found": [{"what": "the products' complex", "enthalpy_over_the_free_reactants_at_298_K_kJ_mol": {"ωB97M-V": -149.5, "PW6B95-D3(BJ)": -143.2, "PBE0-D3(BJ)": -141.7, "r²SCAN-D4": -139.5, "range": "10.0 kJ/mol, 7% of their mean size", "signs": "agree"}, "entropy_at_298_K_J_mol_K": -163.7, "parting": ["Pt–Cl 3.29 Å, order 0.11", "Ga–C 4.13 Å, order 0.00"], "forming": ["Pt–C 2.07 Å, order 0.91", "Ga–Cl 2.24 Å, order 0.81"], "other_bonds_between_the_two": ["Cl–Ga 2.51 Å, order 0.35"], "charge_on_the_first_reactants_atoms_e": 0.05}, {"what": "the reactants' complex", "enthalpy_over_the_free_reactants_at_298_K_kJ_mol": {"ωB97M-V": -35.3, "PW6B95-D3(BJ)": -31.7, "PBE0-D3(BJ)": -30.9, "r²SCAN-D4": -31.2, "range": "4.4 kJ/mol, 14% of their mean size", "signs": "agree"}, "entropy_at_298_K_J_mol_K": -167.1, "parting": ["Pt–Cl 2.30 Å, order 0.70", "Ga–C 1.98 Å, order 1.00"], "forming": ["Pt–C 3.38 Å, order 0.05", "Ga–Cl 2.66 Å, order 0.23"], "charge_on_the_first_reactants_atoms_e": 0.25}]}], "rates": {"°C": [100, 200, 300, 400], "log10_rate_constant_cm3_per_molecule_and_s": {"ωB97M-V": [-20.3, -19.3, -18.5, -18.0], "PBE0-D3(BJ)": [-20.1, -19.1, -18.4, -17.9], "r²SCAN-D4": [-19.6, -18.7, -18.0, -17.6], "range": [0.7, 0.6, 0.5, 0.4]}, "ωB97M-V_log10_chance_per_collision": [-10.7, -9.7, -9.0, -8.5], "ωB97M-V_limited_at_300_°C_by": "a saddle", "ωB97M-V_tunnelling_factor_at_the_highest_saddle": [1.0, 1.0, 1.0, 1.0]}, "doubts": ["Some of these results are doubtful; see the notes after them."], "notes_on_the_results": {"doubts": ["The singlet saddle didn't converge in PW6B95-D3(BJ)."]}, "run_times": ["search over shapes, conformers and spins, with the learned potential OrbMol-v2, 4 runs (7 to 13 atoms): 19 to 28 s each on 4 vCPUs (AMD EPYC, Intel Xeon).", "ωB97X-D3(BJ) relaxations and vibrations, and single points in four functionals, in PySCF (7 atoms): 2,332 s on 16 vCPUs (AMD EPYC).", "ωB97X-D3(BJ) relaxations and vibrations, and single points in four functionals, in PySCF, 2 runs (10 to 13 atoms): 248 to 341 s each on 4 vCPUs (Intel Xeon).", "ωB97X-D3(BJ) relaxations and vibrations, and single points in four functionals, in PySCF (10 atoms): 328 s on 8 vCPUs (AMD EPYC).", "search for a reaction's path, with the learned potential OrbMol-v2, 2 runs (20 atoms): 525 to 687 s each on 16 vCPUs (AMD EPYC).", "ωB97X-D3(BJ) saddle search and vibrations, and single points in four functionals, in PySCF (20 atoms): 10,996 s on 16 vCPUs (AMD EPYC).", "ωB97X-D3(BJ) relaxation of a complex, its vibrations, and single points in four functionals, in PySCF, 2 runs (20 atoms): 2,724 to 3,320 s each on 16 vCPUs (Intel Xeon).", "CCSD(T) in a triple-zeta basis, and MP2 in that and a quadruple-zeta one, in PySCF, 2 runs (7 to 10 atoms): 822 to 1,500 s each on 16 vCPUs (AMD EPYC).", "CCSD(T) in a triple-zeta basis, and MP2 in that and a quadruple-zeta one, in PySCF, 2 runs (10 to 13 atoms): 296 to 567 s each on 8 vCPUs (AMD EPYC, Intel Xeon)."]}